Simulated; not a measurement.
{"formula": "SrNi4Si2", "space_group": "I4/mcm", "property": "orbital make-up of the electronic states", "method": {"name": "r²SCAN, with Löwdin's projections of the states", "program": "our DFT code", "known_error": "In our tests on 61 crystals, our DFT code and VASP agreed within 0.05 eV on a centre and 1 point on a share nine times in ten, but another choice of orbitals often changes a share by 10 to 60% of itself, and typically moves a centre by 0.1 eV, or by 0.3 for an early metal's d and 0.7 for a metal's p."}, "notes": ["Our DFT code projects the states on free atoms' orbitals, made orthogonal by Löwdin's method, and our own script averages over energy, so counts and shares are approximate.", "A shell's centre is the mean energy of the middle 80% of its filled states, over all its element's atoms, and its marks are the means around their 10% and 90% points. Its count includes its share of the bonds, so a formally empty shell has one too.", "Energies are from the Fermi level, and states are counted down to −12 eV, or −17 for Si 3p. A shell may have gaps between its marks, so its centre is a mean and needn't be a level. Weight in a distant band can pull a mark far out, and the centre too.", "Densities of states are of both spins, and are converged to about 5%, except beside narrow peaks and in dips. Those at the Fermi level are averaged over about 0.1 eV, so beside a steep edge they take in its tail.", "The rest of the states lies in shells that aren't named, such as most elements' outer s, or in no orbital, as between the atoms. Most metals' empty p shells aren't projected on, so their neighbours' counts and shares take in part of that weight.", "The empty d shell of Sr is projected on for the shares, and not for the counts.", "The d shell of Sr is wide enough to take in part of the neighbours' states, so its weight at the Fermi level can be too high."], "structure": {"cell": {"a": 7.42, "c": 7.107}, "sites": [["Sr", "4a", 0, 0, 0.25], ["Ni", "16l", 0.1429, 0.6429, 0.1631], ["Si", "8h", 0.3499, 0.8499, 0]], "relaxed_in": "r²SCAN", "starting_structure": "a guess, made by putting other elements into another crystal's structure, and relaxing or resizing it with learned potentials"}, "values": {"filled_shells": {"Ni 3d": {"electrons_per_atom": 8.9, "centre_eV": -1.99, "lower_mark_eV": -3.7, "upper_mark_eV": -0.6}, "Si 3p": {"electrons_per_atom": 3.3, "centre_eV": -3.83, "lower_mark_eV": -6.0, "upper_mark_eV": -0.9}}, "states_at_the_fermi_level_per_eV_per_atom": 0.55, "mean_states_per_eV_per_atom_in_ranges_from_the_fermi_level": {"−1.5 to 0 eV": 1.45, "−0.3 to 0 eV": 0.61, "0 to 0.3 eV": 0.49, "0 to 1.5 eV": 0.42}, "shares_at_the_fermi_level_percent": {"Ni 3d": 61, "Si 3p": 20, "Sr 4d": 8, "the rest": 12}, "states_at_the_fermi_level_per_eV_per_atom_of_its_element": {"Sr 4d": 0.3, "Ni 3d": 0.59, "Si 3p": 0.38}}, "ground_state": {"method": "r²SCAN", "program": "our DFT code", "energy_above_hull_meV_per_atom": 103, "magnetic_order": "none"}, "notes_on_the_results": {"notes": ["Within 1.5 eV of the Fermi level the density of states, per eV and atom and averaged over about 0.1 eV, is highest (1.99) at −0.85 eV. It stays above half of that from −1.83 to −0.38 eV, which reaches beyond those 1.5 eV. Within 1.5 eV of the Fermi level it is lowest (0.22) at the upper end of that range."]}, "run_times": {"this_property": ["Our DFT code, r²SCAN single point with density of states, 2 runs (14 atoms, 7×7×7 k-mesh, 13×13×13 k-mesh for the density of states): 22 s each on 16 vCPUs (AMD EPYC).", "Of these, the runs added for the analysis of the shells (methods run: r²SCAN) used 5.9 vCPU-minutes.", "Of these, the runs added for the analysis of the Fermi level (methods run: r²SCAN) used 5.9 vCPU-minutes.", "A calculation may also rest on runs that weren't added for it."]}}